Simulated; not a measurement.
{"material": "Pmn2₁ Cu₂CdSiS₄(010) on P6₃/mmc GaSe(0001)", "family": "junctions of semiconductors and insulators", "design": {"substrate": "GaSe P6_3/mmc", "film": "Cu2CdSiS4", "fit": 1}, "method": "One abrupt interface between two stoichiometric slabs in vacuum, at 0 K, with the film strained to the substrate. Indices are on the axes of each space group's standard setting. Each crystal was relaxed beforehand in r²SCAN+rVV10 in VASP. The learned potential PET-MAD ranked its faces and endings, and with D3 chose the arrangement, and but for magnetic metals and some other magnets set the film's thinning and inner displacements and each slab's far face, which DFT holds as they are. r²SCAN+rVV10 in our DFT code (PAW, 480 eV, dipole correction) relaxed up to 6 Å on each side of the interface, and the same atoms of each slab alone, for up to three pairs of endings. The values are those of the pair with the highest work of separation less the cost of its two cuts, which is the potential's less what the bare slabs gain in DFT. Band edges are those of the unstrained bulk crystals in HSE06, plus any spin–orbit shift from r²SCAN in VASP, lined up by the atoms' potentials in each slab's middle, and followed to the interface along any field there.", "check_against_measurements": {"summary": "The valence offsets were compared with published measurements on 103 pairs, whatever face was measured, and the conduction offsets on 40, many of them derived from measured gaps. They were 0.91 and 0.93 eV off (root mean square). Half of the valence offsets were within 0.38 eV, but 19 missed by over 1 eV, and the worst by 3.9 eV. Sorted afterwards, those with a face that is said to be made neutral by a partly filled plane, or with a warning of a field, did no better than predicting no change, and those with a gap of over 6 eV were about 1.2 eV off. The work and the dipole are unchecked. About a fifth of the library was added after this comparison: most of its magnets, ordered alloys and semimetals, every crystal of over 24 atoms, and those with Pr, Nd or a noble gas.", "properties": {"valence offset": {"bar": "missed, with a mean error in a change of 0.92 eV, against a bar of 0.35 and 1.76 for predicting no change", "least_change_taken_as_resolved": "0.95 eV"}, "conduction offset": {"bar": "missed, with a mean error in a change of 0.70 eV, against a bar of 0.35 and 1.42 for predicting no change", "least_change_taken_as_resolved": "0.95 eV"}}}, "warnings": ["Nothing tests how far the two crystals would react in time, or whether this interface could be grown. Other faces, endings or oxygen contents can give very different values."], "substrate": {"formula": "GaSe", "space_group": "P6_3/mmc", "lattice_lengths_A": [3.757, 3.757, 16.024], "face": "(0001)", "cells_in_the_ending": 1, "outer_planes_before_relaxing": "Se, Ga at 1.2 Å", "on_the_relaxed_bare_face": "each element's outermost atom lies at a depth of 0.0 Å for Se and 1.2 Å for Ga", "hse06_gap_eV": 1.79, "r2scan_rvv10_gap_without_spin_orbit_coupling_eV": 1.41, "spin_orbit_coupling_included": true, "bare_ionisation_energy_eV": 5.44, "bare_electron_affinity_eV": 3.64}, "film": {"formula": "Cu2CdSiS4", "space_group": "Pmn2_1", "lattice_lengths_A": [7.579, 6.415, 6.223], "face": "(010)", "cells_in_the_ending": 1, "outer_planes_before_relaxing": "Cu₂S₂, SiS at 0.9 Å, CdS at 1.2 Å", "on_the_relaxed_bare_face": "each element's outermost atom lies at a depth of 0.0 Å for S, 0.6 Å for Cu, 1.0 Å for Si and 1.2 Å for Cd", "note": "The lattice lengths are the unstrained crystal's, and the bare levels the strained film's.", "hse06_gap_eV": 2.36, "r2scan_rvv10_gap_without_spin_orbit_coupling_eV": 1.44, "spin_orbit_coupling_included": true, "bare_ionisation_energy_eV": 5.93, "bare_electron_affinity_eV": 3.57}, "fit": "1 cell of Cu₂CdSiS₄(010) on 4 of GaSe(0001), with [001] along [1-100], in 48.9 Å² and 112 atoms; the film is strained by +4.6% and −0.9% in the plane and −1.3% along its normal", "values": {"valence_offset_eV": -0.27, "conduction_offset_eV": 0.3, "work_of_separation_J_per_m2": 0.28, "shortest_distance_across_A": 3.24, "interface_dipole_eV": 0.23, "alignment": "straddling (type I), with the lower conduction edge in GaSe and the higher valence edge in GaSe"}, "standard_errors": {}, "definitions": {"valence_offset_eV": "The film's valence edge less the substrate's.", "conduction_offset_eV": "The film's conduction edge less the substrate's.", "work_of_separation_J_per_m2": "The energy to part the interface into two relaxed slabs, with the film still strained.", "shortest_distance_across_A": "The shortest distance between an atom of the substrate and one of the film.", "interface_dipole_eV": "How far joining raises the film's levels against the substrate's, from where a common vacuum level puts them."}, "search": ["the learned potential PET-MAD, with D3's dispersion, relaxed 32 placings, and has a work of separation of 0.31 J/m² for this one", "GaSe ends, before relaxing and in one cell of its face, in Se, Ga at 1.2 Å", "Cu₂CdSiS₄ ends, before relaxing and in one cell of its face, in Cu₂S₂, SiS at 0.9 Å, CdS at 1.2 Å"], "other_endings": [], "bonding": "shortest distance across 3.24 Å (Cu–Se, the film's atom first); contacts within 1.17 times their covalent radii and 0.7 Å of both atoms' shortest: none", "structure": {"cell_A": [[0.0, 6.508, 0.0], [-7.515, 0.0, 0.0], [0.0, 0.0, 60.48]], "symbols": "Se Ga Ga Se Se Ga Ga Se Se Ga Ga Se Se Ga Ga Se Se Ga Ga Se Se Ga Ga Se Se Ga Ga Se Se Ga Ga Se Se Ga Ga Se Se Ga Ga Se Se Ga Ga Se Se Ga Ga Se S S Cu Cu S Si Cd S S Cd Si S Cu Cu S S S S Cu Cu S Si Cd S S Cd Si S Cu Cu S S S S Cu Cu S Si Cd S S Cd Si S Cu Cu S S S S Cu Cu S Si Cd S S Cd Si S Cu Cu S S", "substrate_atoms": 48, "positions_from_the_learned_potential_A": [[-3.76, 2.17, 6.84], [-1.88, 1.09, 8.01], [-1.88, 1.08, 10.45], [-3.76, 2.17, 11.61], [-1.88, 1.08, 14.87], [-3.76, 2.17, 16.03], [-3.76, 2.17, 18.46], [-1.88, 1.08, 19.62], [-3.76, 2.17, 22.88], [-1.88, 1.08, 24.03], [-1.87, 1.08, 26.46], [-3.75, 2.15, 27.59], [-5.64, 5.43, 6.84], [-3.76, 4.34, 8.01], [-3.76, 4.34, 10.45], [-5.64, 5.42, 11.61], [-3.76, 4.34, 14.87], [-5.64, 5.42, 16.03], [-5.64, 5.42, 18.46], [-3.76, 4.34, 19.62], [-5.64, 5.42, 22.88], [-3.76, 4.34, 24.05], [-3.75, 4.34, 26.5], [-5.64, 5.44, 27.66], [-0.0, 2.17, 6.84], [-5.64, 1.09, 8.01], [-5.64, 1.08, 10.45], [0.0, 2.17, 11.61], [-5.64, 1.08, 14.87], [0.0, 2.17, 16.03], [0.0, 2.17, 18.46], [-5.64, 1.08, 19.62], [0.0, 2.17, 22.88], [-5.64, 1.08, 24.03], [-5.64, 1.08, 26.46], [-7.51, 2.15, 27.63], [-1.88, 5.43, 6.84], [-0.0, 4.34, 8.01], [-7.51, 4.34, 10.45], [-1.88, 5.42, 11.61], [-7.52, 4.34, 14.87], [-1.88, 5.42, 16.03], [-1.88, 5.42, 18.46], [-7.52, 4.34, 19.62], [-1.88, 5.42, 22.88], [-0.0, 4.34, 24.05], [-7.51, 4.34, 26.5], [-1.87, 5.44, 27.66], [-5.79, 6.43, 53.64], [-1.68, 6.43, 53.64], [-5.72, 2.05, 52.98], [-1.76, 2.04, 52.98], [-7.5, 3.43, 52.97], [-7.49, 5.6, 52.66], [-3.73, 5.55, 52.43], [-3.74, 2.95, 52.37], [-7.49, 6.13, 50.56], [-7.5, 2.21, 50.59], [-3.74, 2.32, 50.31], [-3.74, 0.17, 50.11], [-5.61, 5.49, 49.43], [-1.86, 5.5, 49.43], [-5.45, 3.18, 49.35], [-2.03, 3.18, 49.34], [-5.8, 6.44, 47.32], [-1.68, 6.44, 47.31], [-5.63, 2.25, 47.23], [-1.87, 2.26, 47.22], [-7.5, 3.43, 46.5], [-7.5, 5.58, 46.31], [-3.75, 5.51, 46.1], [-3.74, 2.92, 46.07], [-7.5, 6.18, 44.25], [-7.51, 2.25, 44.23], [-3.74, 2.32, 44.02], [-3.74, 0.17, 43.83], [-5.62, 5.52, 43.11], [-1.87, 5.5, 43.1], [-5.43, 3.19, 43.02], [-2.05, 3.18, 43.01], [-5.8, 6.44, 40.98], [-1.68, 6.44, 40.98], [-5.63, 2.25, 40.9], [-1.87, 2.26, 40.89], [-7.5, 3.43, 40.17], [-7.5, 5.58, 39.98], [-3.75, 5.51, 39.77], [-3.74, 2.92, 39.74], [-7.5, 6.18, 37.92], [-7.51, 2.25, 37.9], [-3.74, 2.32, 37.68], [-3.74, 0.17, 37.5], [-5.62, 5.52, 36.77], [-1.87, 5.5, 36.77], [-5.43, 3.19, 36.69], [-2.05, 3.18, 36.68], [-5.79, 6.42, 34.63], [-1.7, 6.42, 34.63], [-5.64, 2.22, 34.59], [-1.83, 2.21, 34.58], [-7.5, 3.42, 33.9], [-7.5, 5.56, 33.67], [-3.74, 5.43, 33.38], [-3.74, 2.86, 33.49], [-7.5, 6.18, 31.59], [-7.5, 2.24, 31.63], [-3.74, 2.33, 31.4], [-3.75, 0.17, 31.04], [-5.52, 5.33, 30.92], [-1.97, 5.33, 30.9], [-5.46, 3.16, 30.45], [-2.03, 3.16, 30.45]], "relaxed_positions_A": [[-3.76, 2.17, 6.84], [-1.88, 1.09, 8.01], [-1.88, 1.08, 10.45], [-3.76, 2.17, 11.61], [-1.88, 1.08, 14.87], [-3.76, 2.17, 16.03], [-3.76, 2.17, 18.46], [-1.88, 1.08, 19.62], [-3.76, 2.17, 22.88], [-1.87, 1.08, 24.03], [-1.87, 1.08, 26.44], [-3.75, 2.14, 27.58], [-5.64, 5.43, 6.84], [-3.76, 4.34, 8.01], [-3.76, 4.34, 10.45], [-5.64, 5.42, 11.61], [-3.76, 4.34, 14.87], [-5.64, 5.42, 16.03], [-5.64, 5.42, 18.46], [-3.76, 4.34, 19.62], [-5.64, 5.42, 22.88], [-3.76, 4.35, 24.05], [-3.76, 4.34, 26.49], [-5.64, 5.44, 27.65], [-0.0, 2.17, 6.84], [-5.64, 1.09, 8.01], [-5.64, 1.08, 10.45], [0.0, 2.17, 11.61], [-5.64, 1.08, 14.87], [0.0, 2.17, 16.03], [0.0, 2.17, 18.46], [-5.64, 1.08, 19.62], [0.0, 2.17, 22.88], [-5.64, 1.08, 24.03], [-5.64, 1.08, 26.44], [-7.51, 2.15, 27.61], [-1.88, 5.43, 6.84], [-0.0, 4.34, 8.01], [-7.51, 4.34, 10.45], [-1.88, 5.42, 11.61], [-7.52, 4.34, 14.87], [-1.88, 5.42, 16.03], [-1.88, 5.42, 18.46], [-7.52, 4.34, 19.62], [-1.88, 5.42, 22.88], [0.0, 4.34, 24.05], [-7.51, 4.34, 26.49], [-1.87, 5.44, 27.65], [-5.8, 6.41, 53.66], [-1.68, 6.41, 53.66], [-5.73, 2.03, 53.0], [-1.76, 2.03, 53.0], [-7.5, 3.41, 53.0], [-7.5, 5.58, 52.69], [-3.74, 5.53, 52.45], [-3.74, 2.93, 52.4], [-7.5, 6.11, 50.59], [-7.5, 2.19, 50.62], [-3.74, 2.3, 50.34], [-3.74, 0.15, 50.14], [-5.61, 5.48, 49.46], [-1.86, 5.48, 49.45], [-5.46, 3.16, 49.37], [-2.03, 3.17, 49.37], [-5.81, 6.42, 47.34], [-1.68, 6.43, 47.34], [-5.63, 2.24, 47.26], [-1.87, 2.24, 47.24], [-7.5, 3.41, 46.53], [-7.5, 5.56, 46.34], [-3.75, 5.49, 46.13], [-3.75, 2.91, 46.1], [-7.5, 6.16, 44.28], [-7.51, 2.23, 44.26], [-3.74, 2.3, 44.04], [-3.74, 0.15, 43.86], [-5.62, 5.5, 43.13], [-1.87, 5.48, 43.13], [-5.44, 3.17, 43.05], [-2.05, 3.17, 43.04], [-5.81, 6.42, 41.01], [-1.68, 6.43, 41.0], [-5.63, 2.24, 40.92], [-1.87, 2.24, 40.91], [-7.5, 3.41, 40.2], [-7.5, 5.56, 40.01], [-3.75, 5.49, 39.8], [-3.75, 2.91, 39.77], [-7.5, 6.16, 37.95], [-7.51, 2.23, 37.92], [-3.74, 2.3, 37.71], [-3.74, 0.15, 37.52], [-5.62, 5.5, 36.8], [-1.87, 5.48, 36.8], [-5.44, 3.17, 36.71], [-2.05, 3.17, 36.71], [-5.79, 6.41, 34.66], [-1.7, 6.41, 34.66], [-5.64, 2.21, 34.6], [-1.84, 2.21, 34.59], [-7.5, 3.41, 33.9], [-7.5, 5.56, 33.68], [-3.74, 5.44, 33.4], [-3.74, 2.86, 33.5], [-7.5, 6.18, 31.6], [-7.5, 2.25, 31.62], [-3.75, 2.35, 31.42], [-3.74, 0.18, 31.08], [-5.53, 5.35, 30.89], [-1.96, 5.35, 30.89], [-5.45, 3.16, 30.45], [-2.04, 3.16, 30.45]], "largest_force_eV_per_A": 0.017}, "run_times": ["structure search with the learned potential PET-MAD and D3 (112 atoms): 127 s on 16 vCPUs (Intel Xeon).", "r²SCAN+rVV10 potentials and edges of a bulk crystal in our DFT code, 2 runs (8 to 16 atoms): 7 to 8 s each on 16 vCPUs (AMD EPYC, Intel Xeon).", "HSE06 band edges of a bulk crystal in our DFT code, 2 runs (8 to 16 atoms): 7 to 22 s each on 16 vCPUs (AMD EPYC).", "r²SCAN+rVV10 relaxation of a slab in our DFT code, 3 runs (48 to 112 atoms): 39 to 297 s each on 16 vCPUs (AMD EPYC, Intel Xeon).", "r²SCAN+rVV10 single point of a slab in our DFT code, 3 runs (48 to 112 atoms): 63 to 296 s each on 16 vCPUs (Intel Xeon)."]}